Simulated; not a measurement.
{"material": "C2/c LuNbO₄(010) on P6₃/mmc SrIn₂P₂(0001)", "family": "junctions of semiconductors and insulators", "design": {"substrate": "SrIn2P2", "film": "LuNbO4", "fit": 1}, "method": "One abrupt interface between two stoichiometric slabs in vacuum, at 0 K, with the film strained to the substrate. Indices are on the axes of each space group's standard setting. Each crystal was relaxed beforehand in r²SCAN+rVV10 in VASP. The learned potential PET-MAD ranked its faces and endings, and with D3 chose the arrangement, and but for magnetic metals and some other magnets set the film's thinning and inner displacements and each slab's far face, which DFT holds as they are. r²SCAN+rVV10 in our DFT code (PAW, 480 eV, dipole correction) relaxed up to 6 Å on each side of the interface, and the same atoms of each slab alone, for up to three pairs of endings. The values are those of the pair with the highest work of separation less the cost of its two cuts, which is the potential's less what the bare slabs gain in DFT. Band edges are those of the unstrained bulk crystals in HSE06, plus any spin–orbit shift from r²SCAN in VASP, lined up by the atoms' potentials in each slab's middle, and followed to the interface along any field there.", "check_against_measurements": {"summary": "The valence offsets were compared with published measurements on 103 pairs, whatever face was measured, and the conduction offsets on 40, many of them derived from measured gaps. They were 0.91 and 0.93 eV off (root mean square). Half of the valence offsets were within 0.38 eV, but 19 missed by over 1 eV, and the worst by 3.9 eV. Sorted afterwards, those with a face that is said to be made neutral by a partly filled plane, or with a warning of a field, did no better than predicting no change, and those with a gap of over 6 eV were about 1.2 eV off. The work and the dipole are unchecked. About a fifth of the library was added after this comparison: most of its magnets, ordered alloys and semimetals, every crystal of over 24 atoms, and those with Pr, Nd or a noble gas.", "properties": {"valence offset": {"bar": "missed, with a mean error in a change of 0.92 eV, against a bar of 0.35 and 1.76 for predicting no change", "least_change_taken_as_resolved": "0.95 eV"}, "conduction offset": {"bar": "missed, with a mean error in a change of 0.70 eV, against a bar of 0.35 and 1.42 for predicting no change", "least_change_taken_as_resolved": "0.95 eV"}}}, "known_limit": "Where our DFT code holds a lanthanide's 4f shell in the core, it uses pslibrary's PAW files with an added f projector. That projector was set by agreement with VASP, so a repeat in VASP isn't wholly independent.", "warnings": ["The 4f electrons of Lu are held in the core, as for a trivalent atom, by pslibrary's PAW files with an added f projector that was set by agreement with VASP.", "Nothing tests how far the two crystals would react in time, or whether this interface could be grown. Other faces, endings or oxygen contents can give very different values."], "caution": "Some of these results are doubtful; see the notes after them.", "substrate": {"formula": "SrIn2P2", "space_group": "P6_3/mmc", "lattice_lengths_A": [4.108, 4.108, 17.88], "face": "(0001)", "cells_in_the_ending": 1, "outer_planes_before_relaxing": "In, P at 1.1 Å", "on_the_relaxed_bare_face": "each element's outermost atom lies at a depth of 0.0 Å for In, 1.6 Å for P and 3.7 Å for Sr", "hse06_gap_eV": 1.0, "r2scan_rvv10_gap_without_spin_orbit_coupling_eV": 0.78, "spin_orbit_coupling_included": true, "bare_ionisation_energy_eV": 4.66, "bare_electron_affinity_eV": 3.66}, "film": {"formula": "LuNbO4", "space_group": "C2/c", "lattice_lengths_A": [6.954, 10.71, 5.019], "face": "(010)", "cells_in_the_ending": 1, "outer_planes_before_relaxing": "O₂, LuNb at 1.0 Å, O₂ at 1.9 Å, O₂ at 2.6 Å", "on_the_relaxed_bare_face": "each element's outermost atom lies at a depth of 0.0 Å for O, 1.0 Å for Lu and 1.0 Å for Nb", "note": "The lattice lengths are the unstrained crystal's, and the bare levels the strained film's.", "hse06_gap_eV": 5.2, "r2scan_rvv10_gap_without_spin_orbit_coupling_eV": 4.1, "spin_orbit_coupling_included": true, "bare_ionisation_energy_eV": 8.64, "bare_electron_affinity_eV": 3.43}, "fit": "3 cells of LuNbO₄(010) on 5 of SrIn₂P₂(0001), with [102] along [1-100], in 73.1 Å² and 219 atoms; the film is strained by −1.0% and −4.9% in the plane and +2.2% along its normal", "values": {"valence_offset_eV": -4.03, "conduction_offset_eV": 0.18, "work_of_separation_J_per_m2": 0.76, "shortest_distance_across_A": 2.25, "interface_dipole_eV": -0.05, "alignment": "straddling (type I), with the lower conduction edge in SrIn₂P₂ and the higher valence edge in SrIn₂P₂"}, "standard_errors": {}, "definitions": {"valence_offset_eV": "The film's valence edge less the substrate's.", "conduction_offset_eV": "The film's conduction edge less the substrate's.", "work_of_separation_J_per_m2": "The energy to part the interface into two relaxed slabs, with the film still strained.", "shortest_distance_across_A": "The shortest distance between an atom of the substrate and one of the film.", "interface_dipole_eV": "How far joining raises the film's levels against the substrate's, from where a common vacuum level puts them."}, "search": ["the learned potential PET-MAD, with D3's dispersion, relaxed 32 placings, and has a work of separation of 0.79 J/m² for this one", "SrIn₂P₂ ends, before relaxing and in one cell of its face, in In, P at 1.1 Å", "LuNbO₄ ends, before relaxing and in one cell of its face, in O₂, LuNb at 1.0 Å, O₂ at 1.9 Å, O₂ at 2.6 Å"], "other_endings": [], "bonding": "shortest distance across 2.25 Å (O–In, the film's atom first); contacts within 1.17 times their covalent radii and 0.7 Å of both atoms' shortest: O–In 2.7 per nm² at 2.25–2.27 Å, Lu–In 2.7 per nm² at 3.15–3.38 Å, Nb–In 2.7 per nm² at 3.16–3.41 Å", "structure": {"cell_A": [[0.0, 7.115, 0.0], [-10.269, -3.557, 0.0], [0.0, 0.0, 60.48]], "symbols": "In P Sr P In In P Sr P In In P Sr P In In P Sr P In In P Sr P In In P Sr P In In P Sr P In In P Sr P In In P Sr P In In P Sr P In In P Sr P In In P Sr P In In P Sr P In In P Sr P In In P Sr P In O O Lu Nb O O O O Nb Lu O O O O Lu Nb O O O O Nb Lu O O O O Lu Nb O O O O Nb Lu O O O O Lu Nb O O O O Nb Lu O O O O Lu Nb O O O O Nb Lu O O O O Lu Nb O O O O Nb Lu O O O O Lu Nb O O O O Nb Lu O O O O Lu Nb O O O O Nb Lu O O O O Lu Nb O O O O Nb Lu O O O O Lu Nb O O O O Nb Lu O O O O Lu Nb O O O O Nb Lu O O O O Lu Nb O O O O Nb Lu O O", "substrate_atoms": 75, "positions_from_the_learned_potential_A": [[-6.16, 1.19, 6.62], [-8.22, 2.37, 7.83], [-8.21, 0.0, 9.76], [-6.16, 1.19, 11.74], [-8.22, 2.37, 12.88], [-8.22, 2.37, 15.66], [-6.16, 1.19, 16.79], [-8.22, -0.0, 18.74], [-8.22, 2.37, 20.68], [-6.16, 1.19, 21.82], [-6.16, 1.19, 24.6], [-8.22, 2.37, 25.73], [-8.24, -0.0, 27.64], [-6.16, 1.2, 29.38], [-8.1, 2.22, 30.97], [-2.05, 1.19, 6.62], [-4.11, 2.37, 7.83], [-4.11, 0.0, 9.76], [-2.05, 1.19, 11.74], [-4.11, 2.37, 12.88], [-4.11, 2.37, 15.66], [-2.05, 1.19, 16.79], [-4.11, -0.0, 18.74], [-4.11, 2.37, 20.68], [-2.05, 1.19, 21.82], [-2.05, 1.19, 24.6], [-4.11, 2.37, 25.73], [-4.08, -0.0, 27.66], [-2.0, 1.21, 29.75], [-4.23, 2.19, 30.97], [-4.11, 4.74, 6.62], [-6.16, -1.18, 7.83], [-6.16, 3.56, 9.76], [-4.11, 4.74, 11.74], [-6.16, -1.19, 12.88], [-6.16, -1.19, 15.66], [-4.11, 4.74, 16.79], [-6.16, 3.56, 18.74], [-6.16, -1.19, 20.68], [-4.11, 4.74, 21.82], [-4.11, 4.74, 24.6], [-6.16, -1.19, 25.73], [-6.17, 3.56, 27.66], [-4.17, 4.68, 29.74], [-6.16, -1.07, 30.57], [-8.22, -2.37, 6.62], [0.0, 2.37, 7.83], [-10.27, -3.56, 9.76], [-8.22, -2.37, 11.74], [0.0, 2.37, 12.88], [0.0, 2.37, 15.66], [-8.22, -2.37, 16.79], [0.0, 0.0, 18.74], [0.0, 2.37, 20.68], [-8.22, -2.37, 21.82], [-8.22, -2.37, 24.6], [0.0, 2.37, 25.73], [-10.24, 3.57, 27.68], [-8.18, -2.4, 29.73], [-10.18, -1.1, 30.65], [-0.0, 4.74, 6.62], [-2.05, 5.93, 7.83], [-2.05, 3.56, 9.76], [0.0, 4.74, 11.74], [-2.05, 5.93, 12.88], [-2.05, 5.93, 15.66], [0.0, 4.74, 16.79], [-2.05, 3.56, 18.74], [-2.05, 5.93, 20.68], [0.0, 4.74, 21.82], [0.0, 4.74, 24.6], [-2.05, 5.93, 25.73], [-2.09, 3.54, 27.69], [-0.04, 4.81, 29.64], [-2.17, 5.9, 30.67], [-0.82, 5.6, 53.86], [-4.67, -1.6, 53.86], [-2.75, 5.56, 52.86], [-6.17, -1.56, 52.81], [-2.83, 0.34, 51.9], [-6.08, 0.11, 51.9], [-4.31, 5.45, 51.14], [-1.18, 5.67, 51.14], [-4.45, 3.78, 50.28], [-4.45, 0.22, 50.08], [-6.42, -0.07, 49.18], [-2.49, 0.52, 49.18], [-4.18, -1.28, 48.33], [-4.72, 1.73, 48.33], [-6.16, -1.56, 47.41], [-2.74, 5.56, 47.21], [-2.87, 3.9, 46.32], [-2.6, 0.1, 46.33], [-4.31, 1.88, 45.66], [-4.59, -1.44, 45.66], [-4.45, 0.22, 44.77], [-4.45, 3.78, 44.58], [-3.01, -0.05, 43.65], [-2.47, 4.05, 43.65], [-0.76, 5.83, 42.86], [-4.72, 5.29, 42.86], [-2.74, 5.56, 41.94], [-6.16, -1.56, 41.74], [-2.87, 0.34, 40.85], [-6.02, 0.1, 40.85], [-4.31, 5.44, 40.19], [-1.16, 5.68, 40.19], [-4.45, 3.78, 39.3], [-4.45, 0.22, 39.11], [-6.43, -0.05, 38.18], [-2.47, 0.5, 38.18], [-4.21, -1.27, 37.34], [-4.71, 1.69, 37.3], [-2.74, 2.0, 36.47], [-2.76, 5.56, 36.26], [-2.82, 3.89, 35.33], [-2.61, 0.1, 35.37], [-4.32, 1.83, 34.55], [-4.51, -1.44, 34.63], [-4.43, 0.18, 33.66], [-4.43, 3.76, 33.63], [-2.87, -0.23, 32.65], [-2.4, 4.05, 32.66], [-7.67, -1.51, 53.86], [-1.25, 1.96, 53.86], [-9.59, -1.56, 52.86], [-2.74, 2.0, 52.81], [-9.68, 0.34, 51.9], [-2.66, 3.66, 51.9], [-0.88, 1.89, 51.14], [-8.03, -1.45, 51.14], [-1.03, 0.22, 50.28], [-1.03, 3.78, 50.08], [-2.99, 3.49, 49.18], [-9.34, 0.52, 49.18], [-0.76, 2.27, 48.33], [-1.3, 5.29, 48.33], [-2.74, 2.0, 47.41], [-9.59, -1.56, 47.21], [-9.72, -3.22, 46.32], [-9.45, 0.1, 46.33], [-0.89, 5.44, 45.66], [-1.16, 2.12, 45.66], [-1.03, 3.78, 44.77], [-1.03, 0.22, 44.58], [-9.85, -0.05, 43.65], [-9.32, -3.06, 43.65], [-7.61, -1.28, 42.86], [-1.3, 1.73, 42.86], [-9.59, -1.56, 41.94], [-2.74, 2.0, 41.74], [-9.72, 0.34, 40.85], [-2.6, 3.66, 40.85], [-0.89, 1.88, 40.19], [-8.01, -1.44, 40.19], [-1.03, 0.22, 39.3], [-1.03, 3.78, 39.11], [-3.01, 3.51, 38.18], [-9.32, 0.5, 38.18], [-0.77, 2.3, 37.34], [-1.29, 5.27, 37.33], [-9.58, 2.0, 36.47], [-9.56, -1.56, 36.27], [-9.74, -3.22, 35.41], [-9.49, 0.11, 35.34], [-0.85, 5.45, 34.64], [-1.19, 2.1, 34.68], [-1.03, 3.77, 33.84], [-1.03, 0.23, 33.76], [-9.87, -0.18, 32.66], [-9.47, -2.99, 32.73], [-4.25, 2.05, 53.86], [-8.09, 1.96, 53.86], [-6.17, 2.0, 52.86], [-9.59, 2.0, 52.81], [-6.25, 3.89, 51.9], [-9.5, 3.66, 51.9], [-7.73, 1.89, 51.14], [-4.6, 2.11, 51.14], [-7.88, 0.22, 50.28], [-7.88, 3.78, 50.08], [-9.84, 3.49, 49.18], [-5.91, 4.07, 49.18], [-7.61, 2.27, 48.33], [-8.14, -1.83, 48.33], [-9.59, 2.0, 47.41], [-6.16, 2.0, 47.21], [-6.3, 0.34, 46.32], [-6.02, 3.66, 46.33], [-7.74, -1.68, 45.66], [-8.01, 2.12, 45.66], [-7.87, 3.78, 44.77], [-7.87, 0.22, 44.58], [-6.43, 3.51, 43.65], [-5.89, 0.5, 43.65], [-4.18, 2.27, 42.86], [-8.14, 1.73, 42.86], [-6.16, 2.0, 41.94], [-9.59, 2.0, 41.74], [-6.3, 3.9, 40.85], [-9.45, 3.66, 40.85], [-7.74, 1.88, 40.19], [-4.59, 2.12, 40.19], [-7.87, 0.22, 39.3], [-7.87, 3.78, 39.11], [-9.85, 3.51, 38.18], [-5.89, 4.05, 38.18], [-7.61, 2.3, 37.32], [-8.12, -1.84, 37.36], [-6.16, -1.55, 36.43], [-6.17, 2.0, 36.22], [-6.28, 0.34, 35.28], [-5.96, 3.66, 35.35], [-7.81, -1.67, 34.68], [-7.96, 2.15, 34.62], [-7.9, 3.81, 33.7], [-7.9, 0.25, 33.67], [-6.38, 4.09, 32.69], [-5.98, -0.16, 32.59]], "relaxed_positions_A": [[-6.16, 1.19, 6.62], [-8.22, 2.37, 7.83], [-8.21, 0.0, 9.76], [-6.16, 1.19, 11.74], [-8.22, 2.37, 12.88], [-8.22, 2.37, 15.66], [-6.16, 1.19, 16.79], [-8.22, 0.0, 18.74], [-8.22, 2.37, 20.68], [-6.16, 1.19, 21.82], [-6.16, 1.19, 24.6], [-8.22, 2.37, 25.73], [-8.2, -0.01, 27.61], [-6.15, 1.18, 29.42], [-8.12, 2.2, 30.94], [-2.05, 1.19, 6.62], [-4.11, 2.37, 7.83], [-4.11, 0.0, 9.76], [-2.05, 1.19, 11.74], [-4.11, 2.37, 12.88], [-4.11, 2.37, 15.66], [-2.05, 1.19, 16.79], [-4.11, 0.0, 18.74], [-4.11, 2.37, 20.68], [-2.05, 1.19, 21.82], [-2.05, 1.19, 24.6], [-4.11, 2.37, 25.73], [-4.06, 0.01, 27.67], [-2.01, 1.23, 29.76], [-4.24, 2.22, 30.96], [-4.11, 4.74, 6.62], [-6.16, -1.18, 7.83], [-6.16, 3.56, 9.76], [-4.11, 4.74, 11.74], [-6.16, -1.19, 12.88], [-6.16, -1.19, 15.66], [-4.11, 4.74, 16.79], [-6.16, 3.56, 18.74], [-6.16, -1.19, 20.68], [-4.11, 4.74, 21.82], [-4.11, 4.74, 24.6], [-6.16, -1.19, 25.73], [-6.15, 3.55, 27.67], [-4.09, 4.72, 29.76], [-6.13, -1.12, 30.58], [-8.22, -2.37, 6.62], [0.0, 2.37, 7.83], [-10.27, -3.56, 9.76], [-8.22, -2.37, 11.74], [0.0, 2.37, 12.88], [0.0, 2.37, 15.66], [-8.22, -2.37, 16.79], [0.0, 0.0, 18.74], [0.0, 2.37, 20.68], [-8.22, -2.37, 21.82], [-8.22, -2.37, 24.6], [0.0, 2.37, 25.73], [-10.24, 3.56, 27.67], [-8.16, -2.42, 29.72], [-10.17, -1.13, 30.6], [-0.0, 4.74, 6.62], [-2.05, 5.93, 7.83], [-2.05, 3.56, 9.76], [0.0, 4.74, 11.74], [-2.05, 5.93, 12.88], [-2.05, 5.93, 15.66], [0.0, 4.74, 16.79], [-2.05, 3.56, 18.74], [-2.05, 5.93, 20.68], [0.0, 4.74, 21.82], [0.0, 4.74, 24.6], [-2.05, 5.93, 25.73], [-2.07, 3.56, 27.68], [0.05, 4.76, 29.53], [-1.98, 5.88, 30.73], [-0.9, 5.6, 53.81], [-4.75, -1.6, 53.82], [-2.83, 5.55, 52.81], [-6.25, -1.56, 52.77], [-2.91, 0.33, 51.86], [-6.16, 0.1, 51.86], [-4.39, 5.44, 51.09], [-1.26, 5.66, 51.1], [-4.53, 3.77, 50.23], [-4.53, 0.22, 50.04], [-6.5, -0.07, 49.13], [-2.57, 0.51, 49.13], [-4.26, -1.29, 48.29], [-4.8, 1.72, 48.29], [-6.24, -1.56, 47.36], [-2.82, 5.55, 47.17], [-2.96, 3.89, 46.27], [-2.68, 0.1, 46.28], [-4.39, 1.88, 45.61], [-4.67, -1.44, 45.62], [-4.53, 0.22, 44.72], [-4.53, 3.77, 44.53], [-3.09, -0.05, 43.6], [-2.55, 4.05, 43.61], [-0.84, 5.83, 42.82], [-4.8, 5.28, 42.82], [-2.82, 5.55, 41.89], [-6.24, -1.56, 41.7], [-2.96, 0.34, 40.8], [-6.11, 0.1, 40.81], [-4.39, 5.43, 40.14], [-1.25, 5.67, 40.15], [-4.53, 3.77, 39.25], [-4.53, 0.22, 39.06], [-6.51, -0.05, 38.13], [-2.55, 0.49, 38.13], [-4.31, -1.28, 37.35], [-4.77, 1.7, 37.32], [-2.81, 2.0, 36.42], [-2.84, 5.56, 36.27], [-2.94, 3.9, 35.36], [-2.65, 0.1, 35.41], [-4.42, 1.86, 34.62], [-4.63, -1.43, 34.67], [-4.59, 0.21, 33.69], [-4.53, 3.77, 33.68], [-3.04, -0.13, 32.77], [-2.56, 3.91, 32.7], [-7.75, -1.52, 53.81], [-1.33, 1.95, 53.82], [-9.68, -1.56, 52.81], [-2.83, 2.0, 52.77], [-9.76, 0.33, 51.86], [-2.74, 3.66, 51.86], [-0.97, 1.88, 51.09], [-8.11, -1.45, 51.1], [-1.11, 0.22, 50.23], [-1.11, 3.77, 50.04], [-3.07, 3.48, 49.13], [-9.42, 0.51, 49.13], [-0.84, 2.27, 48.29], [-1.38, 5.28, 48.29], [-2.82, 2.0, 47.36], [-9.67, -1.56, 47.17], [-9.8, -3.22, 46.27], [-9.53, 0.1, 46.28], [-0.97, 5.43, 45.61], [-1.25, 2.11, 45.62], [-1.11, 3.77, 44.72], [-1.11, 0.22, 44.53], [-9.93, -0.05, 43.6], [-9.4, -3.07, 43.61], [-7.69, -1.29, 42.82], [-1.38, 1.72, 42.82], [-9.67, -1.56, 41.89], [-2.82, 1.99, 41.7], [-9.8, 0.34, 40.8], [-2.68, 3.65, 40.81], [-0.97, 1.88, 40.14], [-8.09, -1.44, 40.15], [-1.11, 0.22, 39.25], [-1.11, 3.77, 39.06], [-3.09, 3.5, 38.13], [-9.4, 0.49, 38.13], [-0.86, 2.3, 37.33], [-1.35, 5.26, 37.34], [-9.67, 1.99, 36.42], [-9.65, -1.57, 36.25], [-9.85, -3.23, 35.4], [-9.54, 0.1, 35.35], [-0.94, 5.44, 34.64], [-1.28, 2.09, 34.66], [-1.12, 3.76, 33.79], [-1.13, 0.2, 33.73], [-9.93, -0.16, 32.63], [-9.55, -2.95, 32.72], [-4.33, 2.04, 53.81], [-8.17, 1.95, 53.82], [-6.25, 1.99, 52.81], [-9.67, 2.0, 52.77], [-6.34, 3.89, 51.86], [-9.58, 3.66, 51.86], [-7.81, 1.88, 51.09], [-4.68, 2.11, 51.1], [-7.96, 0.22, 50.23], [-7.96, 3.77, 50.04], [-9.92, 3.48, 49.13], [-5.99, 4.07, 49.13], [-7.69, 2.27, 48.29], [-8.22, -1.83, 48.29], [-9.67, 2.0, 47.36], [-6.24, 1.99, 47.17], [-6.38, 0.34, 46.27], [-6.11, 3.65, 46.28], [-7.82, -1.68, 45.61], [-8.09, 2.11, 45.62], [-7.95, 3.77, 44.72], [-7.95, 0.22, 44.53], [-6.51, 3.5, 43.6], [-5.98, 0.49, 43.61], [-4.26, 2.27, 42.82], [-8.22, 1.72, 42.82], [-6.24, 2.0, 41.89], [-9.67, 1.99, 41.7], [-6.38, 3.89, 40.8], [-9.53, 3.65, 40.81], [-7.82, 1.88, 40.14], [-4.67, 2.11, 40.15], [-7.95, 0.22, 39.25], [-7.95, 3.77, 39.06], [-9.93, 3.5, 38.13], [-5.98, 4.05, 38.13], [-7.71, 2.29, 37.33], [-8.19, -1.85, 37.35], [-6.25, -1.55, 36.38], [-6.25, 2.0, 36.24], [-6.41, 0.35, 35.31], [-6.06, 3.65, 35.38], [-7.89, -1.68, 34.68], [-8.07, 2.14, 34.62], [-7.99, 3.8, 33.66], [-8.0, 0.24, 33.69], [-6.44, 4.1, 32.71], [-6.12, -0.17, 32.62]], "largest_force_eV_per_A": 0.167}, "notes_on_the_results": {"warnings": ["The slab of SrIn₂P₂ carries a field, by which its levels are put 0.19 eV lower at the interface than in its middle. The values are less sure for that.", "Alone, the slab of SrIn₂P₂ has states deep in its gap, as a face that isn't fully reconstructed does. Its bare levels, the dipole and the work may therefore be far from a real surface's, and so may the line-up where the crystals hardly bond.", "In the slab of LuNbO₄, the elements' potentials have shifted from the bulk's by amounts that differ by 0.29 eV, and their mean places its edges.", "The joined cell has next to no gap in r²SCAN, so the offsets depend on how the states there are filled.", "Relaxation hadn't settled in the joined cell (0.17 eV/Å)."]}, "run_times": ["structure search with the learned potential PET-MAD and D3 (219 atoms): 346 s on 16 vCPUs (AMD EPYC).", "r²SCAN+rVV10 potentials and edges of a bulk crystal in our DFT code (10 atoms): 7 s on 16 vCPUs (Intel Xeon).", "HSE06 band edges of a bulk crystal in our DFT code (10 atoms): 7 s on 16 vCPUs (AMD EPYC).", "r²SCAN+rVV10 potentials and edges of a bulk crystal in our DFT code (12 atoms): 8 s on 16 vCPUs (AMD EPYC).", "HSE06 band edges of a bulk crystal in our DFT code (12 atoms): 42 s on 16 vCPUs (AMD EPYC).", "r²SCAN+rVV10 relaxation of a slab in our DFT code, 4 runs (144 to 219 atoms): 727 to 17,904 s each on 16 vCPUs (AMD EPYC, Intel Xeon).", "r²SCAN+rVV10 single point of a slab in our DFT code, 2 runs (144 to 219 atoms): 416 to 3,126 s each on 16 vCPUs (Intel Xeon).", "r²SCAN+rVV10 relaxation of a slab in our DFT code (75 atoms): 225 s on 16 vCPUs (Intel Xeon).", "r²SCAN+rVV10 single point of a slab in our DFT code (75 atoms): 87 s on 16 vCPUs (Intel Xeon)."]}